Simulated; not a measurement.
{"material": "C2/m Ga₂O₃(100) on I-42d ZnSiAs₂(101)", "family": "junctions of semiconductors and insulators", "design": {"substrate": "ZnSiAs2", "film": "Ga2O3", "fit": 1}, "method": "One abrupt interface between two stoichiometric slabs in vacuum, at 0 K, with the film strained to the substrate. Indices are on the axes of each space group's standard setting. Each crystal was relaxed beforehand in r²SCAN+rVV10 in VASP. The learned potential PET-MAD ranked its faces and endings, and with D3 chose the arrangement, and but for magnetic metals and some other magnets set the film's thinning and inner displacements and each slab's far face, which DFT holds as they are. r²SCAN+rVV10 in our DFT code (PAW, 480 eV, dipole correction) relaxed up to 6 Å on each side of the interface, and the same atoms of each slab alone, for up to three pairs of endings. The values are those of the pair with the highest work of separation less the cost of its two cuts, which is the potential's less what the bare slabs gain in DFT. Band edges are those of the unstrained bulk crystals in HSE06, plus any spin–orbit shift from r²SCAN in VASP, lined up by the atoms' potentials in each slab's middle, and followed to the interface along any field there.", "check_against_measurements": {"summary": "The valence offsets were compared with published measurements on 103 pairs, whatever face was measured, and the conduction offsets on 40, many of them derived from measured gaps. They were 0.91 and 0.93 eV off (root mean square). Half of the valence offsets were within 0.38 eV, but 19 missed by over 1 eV, and the worst by 3.9 eV. Sorted afterwards, those with a face that is said to be made neutral by a partly filled plane, or with a warning of a field, did no better than predicting no change, and those with a gap of over 6 eV were about 1.2 eV off. The work and the dipole are unchecked. About a fifth of the library was added after this comparison: most of its magnets, ordered alloys and semimetals, every crystal of over 24 atoms, and those with Pr, Nd or a noble gas.", "properties": {"valence offset": {"bar": "missed, with a mean error in a change of 0.92 eV, against a bar of 0.35 and 1.76 for predicting no change", "least_change_taken_as_resolved": "0.95 eV"}, "conduction offset": {"bar": "missed, with a mean error in a change of 0.70 eV, against a bar of 0.35 and 1.42 for predicting no change", "least_change_taken_as_resolved": "0.95 eV"}}}, "known_limit": "Our DFT code often warns that a k-mesh, which is shifted off Γ, lacks the crystal's symmetry. For 107 bulk crystals with that warning, the HSE06 gaps were within 0.1 eV of VASP's. Its effect on the slabs is untested.", "warnings": ["Nothing tests how far the two crystals would react in time, or whether this interface could be grown. Other faces, endings or oxygen contents can give very different values."], "caution": "Some of these results are doubtful; see the notes after them.", "substrate": {"formula": "ZnSiAs2", "space_group": "I-42d", "lattice_lengths_A": [5.592, 5.592, 10.902], "face": "(101)", "cells_in_the_ending": 2, "outer_planes_before_relaxing": "Zn, As at 0.6 Å, Zn at 1.2 Å, As₂ at 1.9 Å", "on_the_relaxed_bare_face": "each element's outermost atom lies at a depth of 0.0 Å for As, 0.5 Å for Zn and 2.0 Å for Si", "hse06_gap_eV": 1.69, "r2scan_rvv10_gap_without_spin_orbit_coupling_eV": 1.37, "spin_orbit_coupling_included": true, "bare_ionisation_energy_eV": 5.19, "bare_electron_affinity_eV": 3.5}, "film": {"formula": "Ga2O3", "space_group": "C2/m", "lattice_lengths_A": [12.235, 3.04, 5.807], "face": "(100)", "cells_in_the_ending": 1, "outer_planes_before_relaxing": "GaO₂, Ga at 1.0 Å, O₂ at 2.1 Å", "on_the_relaxed_bare_face": "each element's outermost atom lies at a depth of 0.0 Å for O and 0.3 Å for Ga", "note": "The lattice lengths are the unstrained crystal's, and the bare levels the strained film's.", "hse06_gap_eV": 4.17, "r2scan_rvv10_gap_without_spin_orbit_coupling_eV": 2.97, "spin_orbit_coupling_included": true, "bare_ionisation_energy_eV": 8.17, "bare_electron_affinity_eV": 4.0}, "fit": "4 cells of Ga₂O₃(100) on 2 of ZnSiAs₂(101), with [001] along [010], in 68.5 Å² and 240 atoms; the film is strained by +0.8% and −3.7% in the plane and +1.9% along its normal", "values": {"valence_offset_eV": -2.8, "conduction_offset_eV": -0.33, "work_of_separation_J_per_m2": 0.4, "shortest_distance_across_A": 1.97, "interface_dipole_eV": 0.18, "alignment": "staggered (type II), with the lower conduction edge in Ga₂O₃ and the higher valence edge in ZnSiAs₂"}, "standard_errors": {}, "definitions": {"valence_offset_eV": "The film's valence edge less the substrate's.", "conduction_offset_eV": "The film's conduction edge less the substrate's.", "work_of_separation_J_per_m2": "The energy to part the interface into two relaxed slabs, with the film still strained.", "shortest_distance_across_A": "The shortest distance between an atom of the substrate and one of the film.", "interface_dipole_eV": "How far joining raises the film's levels against the substrate's, from where a common vacuum level puts them."}, "search": ["the learned potential PET-MAD, with D3's dispersion, relaxed 32 placings, and has a work of separation of 0.43 J/m² for this one", "ZnSiAs₂(101) is made neutral by a partly filled outer plane, and ends, before relaxing and in 2 cells of its face, in Zn, As at 0.6 Å, Zn at 1.2 Å, As₂ at 1.9 Å", "Ga₂O₃ ends, before relaxing and in one cell of its face, in GaO₂, Ga at 1.0 Å, O₂ at 2.1 Å"], "other_endings": [], "bonding": "shortest distance across 1.97 Å (O–Zn, the film's atom first); contacts within 1.17 times their covalent radii and 0.7 Å of both atoms' shortest: O–Zn 1.5 per nm² at 1.97 Å, Ga–As 1.5 per nm² at 2.46 Å", "structure": {"cell_A": [[5.592, 0.0, 0.0], [0.0, 12.252, 0.0], [0.0, 0.0, 64.0]], "symbols": "Zn As Zn As As Si Si As As Si Si As As Zn Zn As As Zn Zn As As Si Si As As Si Si As As Zn Zn As As Zn Zn As As Si Si As As Si Si As As Zn Zn As As Zn Zn As As Si Si As As Si Si As As Zn Zn As As Zn Zn As As Si Si As As Si Si As As Zn As Zn O O Ga Ga O O Ga Ga O O O O Ga Ga O O Ga Ga O O O O Ga Ga O O Ga Ga O O O O Ga Ga O O Ga Ga O O O O Ga Ga O O Ga Ga O O O O Ga Ga O O Ga Ga O O O O Ga Ga O O Ga Ga O O O O Ga Ga O O Ga Ga O O O O Ga Ga O O Ga Ga O O O O Ga Ga O O Ga Ga O O O O Ga Ga O O Ga Ga O O O O Ga Ga O O Ga Ga O O O O Ga Ga O O Ga Ga O O O O Ga Ga O O Ga Ga O O O O Ga Ga O O Ga Ga O O O O Ga Ga O O Ga Ga O O", "substrate_atoms": 80, "positions_from_the_learned_potential_A": [[0.09, 0.06, 7.75], [1.81, 1.49, 7.24], [0.43, 3.08, 8.47], [4.02, 11.01, 8.73], [1.57, 5.23, 8.64], [2.78, 0.74, 9.25], [0.32, 6.82, 9.77], [1.38, 8.84, 9.69], [4.14, 2.59, 9.93], [5.56, 10.58, 10.52], [2.82, 4.46, 10.5], [1.4, 0.14, 11.11], [4.14, 6.33, 11.14], [0.02, 2.03, 11.79], [2.72, 8.25, 11.72], [4.25, 10.02, 12.4], [1.48, 3.9, 12.38], [2.8, 11.87, 13.01], [5.59, 5.75, 13.01], [4.19, 1.5, 13.7], [1.4, 7.63, 13.7], [2.8, 3.32, 14.26], [5.59, 9.45, 14.26], [1.33, 11.3, 14.88], [4.12, 5.17, 14.88], [5.59, 0.9, 15.5], [2.8, 7.02, 15.5], [1.4, 2.71, 16.06], [4.19, 8.84, 16.06], [5.59, 4.6, 16.74], [2.8, 10.72, 16.74], [4.26, 0.32, 17.37], [1.47, 6.45, 17.37], [2.8, 2.17, 17.99], [5.59, 8.3, 17.99], [4.19, 4.05, 18.67], [1.4, 10.18, 18.67], [2.8, 5.87, 19.23], [5.59, 12.0, 19.23], [1.33, 1.6, 19.85], [4.12, 7.72, 19.85], [5.59, 3.45, 20.48], [2.8, 9.57, 20.48], [1.4, 5.27, 21.04], [4.19, 11.39, 21.04], [5.59, 7.15, 21.72], [2.8, 1.02, 21.72], [4.26, 2.87, 22.34], [1.47, 9.0, 22.34], [2.8, 4.72, 22.96], [5.59, 10.85, 22.96], [4.19, 6.61, 23.65], [1.4, 0.48, 23.65], [2.8, 8.42, 24.21], [5.59, 2.3, 24.21], [1.33, 4.15, 24.83], [4.12, 10.27, 24.83], [5.59, 6.0, 25.45], [2.8, 12.13, 25.45], [1.4, 7.82, 26.01], [4.19, 1.69, 26.01], [0.01, 9.72, 26.68], [2.81, 3.58, 26.66], [4.27, 5.41, 27.31], [1.47, 11.56, 27.32], [2.82, 7.28, 27.92], [5.53, 1.08, 28.0], [4.2, 9.18, 28.56], [1.35, 3.01, 28.56], [2.79, 10.99, 29.2], [5.59, 4.86, 29.21], [1.33, 6.71, 29.75], [4.19, 0.47, 30.04], [0.07, 8.66, 30.36], [3.1, 2.48, 29.97], [1.22, 10.63, 30.94], [4.38, 4.05, 31.1], [3.14, 6.12, 31.2], [4.36, 7.93, 32.09], [2.77, 9.66, 32.46], [4.61, 4.9, 56.76], [2.16, 4.9, 56.75], [3.39, 3.37, 56.5], [0.58, 4.9, 55.79], [0.57, 3.37, 54.74], [3.41, 3.37, 54.6], [3.38, 4.9, 53.6], [0.67, 6.43, 52.77], [1.84, 4.9, 52.67], [4.9, 4.9, 52.58], [0.44, 3.36, 50.75], [3.48, 6.45, 50.63], [4.65, 4.92, 50.59], [1.94, 3.37, 49.67], [1.92, 4.9, 48.64], [4.81, 4.91, 48.64], [4.79, 3.38, 47.61], [2.08, 4.89, 46.69], [3.25, 3.36, 46.65], [0.7, 3.39, 46.53], [1.85, 4.89, 44.69], [4.89, 4.92, 44.58], [0.47, 3.39, 44.53], [3.35, 4.9, 43.61], [3.33, 3.37, 42.58], [0.62, 3.38, 42.59], [0.6, 4.91, 41.56], [3.48, 6.42, 40.63], [4.65, 4.89, 40.59], [2.1, 4.92, 40.48], [3.22, 3.37, 38.65], [0.7, 6.46, 38.5], [1.86, 4.91, 38.48], [4.75, 3.37, 37.65], [4.75, 4.89, 36.62], [2.0, 4.88, 36.52], [1.98, 3.37, 35.46], [4.78, 4.84, 34.73], [0.41, 3.34, 34.48], [3.52, 3.36, 34.44], [4.61, 7.96, 56.76], [2.16, 7.96, 56.75], [3.39, 6.43, 56.5], [0.58, 7.96, 55.79], [0.57, 6.43, 54.74], [3.41, 6.43, 54.6], [3.38, 7.96, 53.6], [0.67, 9.49, 52.77], [1.84, 7.96, 52.67], [4.9, 7.96, 52.58], [0.44, 6.42, 50.75], [3.48, 9.51, 50.63], [4.65, 7.98, 50.59], [1.94, 6.43, 49.67], [1.92, 7.96, 48.64], [4.81, 7.97, 48.64], [4.79, 6.44, 47.61], [2.08, 7.96, 46.69], [3.25, 6.42, 46.65], [0.7, 6.45, 46.53], [1.85, 7.95, 44.69], [4.89, 7.98, 44.58], [0.47, 6.45, 44.53], [3.35, 7.96, 43.61], [3.33, 6.43, 42.58], [0.62, 6.44, 42.59], [0.6, 7.97, 41.56], [3.48, 9.49, 40.63], [4.65, 7.95, 40.59], [2.1, 7.98, 40.48], [3.24, 6.45, 38.62], [0.69, 9.49, 38.48], [1.87, 7.97, 38.47], [4.74, 6.46, 37.57], [4.71, 7.96, 36.47], [1.99, 7.99, 36.46], [2.02, 6.41, 35.5], [4.9, 7.83, 34.52], [0.49, 6.32, 34.48], [3.55, 6.33, 34.47], [4.61, 11.03, 56.76], [2.16, 11.03, 56.75], [3.39, 9.5, 56.5], [0.58, 11.03, 55.79], [0.57, 9.49, 54.74], [3.41, 9.49, 54.6], [3.38, 11.03, 53.6], [0.67, 0.31, 52.77], [1.84, 11.03, 52.67], [4.9, 11.03, 52.58], [0.44, 9.49, 50.75], [3.48, 0.33, 50.63], [4.65, 11.04, 50.59], [1.94, 9.5, 49.67], [1.92, 11.03, 48.64], [4.81, 11.04, 48.64], [4.79, 9.5, 47.61], [2.08, 11.02, 46.69], [3.25, 9.49, 46.65], [0.7, 9.52, 46.53], [1.85, 11.02, 44.69], [4.89, 11.05, 44.58], [0.47, 9.51, 44.53], [3.35, 11.03, 43.61], [3.33, 9.5, 42.58], [0.62, 9.5, 42.59], [0.6, 11.04, 41.56], [3.48, 0.3, 40.63], [4.65, 11.02, 40.59], [2.1, 11.05, 40.48], [3.22, 9.49, 38.62], [0.68, 0.32, 38.57], [1.84, 11.04, 38.49], [4.72, 9.47, 37.56], [4.67, 11.04, 36.61], [1.93, 11.09, 36.53], [1.85, 9.57, 35.52], [4.7, 11.11, 34.73], [0.3, 9.55, 34.51], [3.26, 9.82, 34.33], [4.61, 1.84, 56.76], [2.16, 1.84, 56.75], [3.39, 0.31, 56.5], [0.58, 1.84, 55.79], [0.57, 0.3, 54.74], [3.41, 0.3, 54.6], [3.38, 1.84, 53.6], [0.67, 3.37, 52.77], [1.84, 1.84, 52.67], [4.9, 1.84, 52.58], [0.44, 0.3, 50.75], [3.48, 3.39, 50.63], [4.65, 1.86, 50.59], [1.94, 0.31, 49.67], [1.92, 1.84, 48.64], [4.81, 1.85, 48.64], [4.79, 0.31, 47.61], [2.08, 1.83, 46.69], [3.25, 0.3, 46.65], [0.7, 0.33, 46.53], [1.85, 1.83, 44.69], [4.89, 1.86, 44.58], [0.47, 0.32, 44.53], [3.35, 1.84, 43.61], [3.33, 0.31, 42.58], [0.62, 0.32, 42.59], [0.6, 1.85, 41.56], [3.48, 3.36, 40.63], [4.65, 1.83, 40.59], [2.1, 1.86, 40.48], [3.21, 0.31, 38.65], [0.7, 3.38, 38.57], [1.86, 1.85, 38.49], [4.73, 0.31, 37.64], [4.72, 1.84, 36.63], [1.97, 1.85, 36.51], [1.95, 0.34, 35.44], [4.75, 1.85, 34.74], [0.38, 0.32, 34.47], [3.5, 0.39, 34.44]], "relaxed_positions_A": [[0.09, 0.06, 7.75], [1.81, 1.49, 7.24], [0.43, 3.08, 8.47], [4.02, 11.01, 8.73], [1.57, 5.23, 8.64], [2.78, 0.74, 9.25], [0.32, 6.82, 9.77], [1.38, 8.84, 9.69], [4.14, 2.59, 9.93], [5.56, 10.58, 10.52], [2.82, 4.46, 10.5], [1.4, 0.14, 11.11], [4.14, 6.33, 11.14], [0.02, 2.03, 11.79], [2.72, 8.25, 11.72], [4.25, 10.02, 12.4], [1.48, 3.9, 12.38], [2.8, 11.87, 13.01], [5.59, 5.75, 13.01], [4.19, 1.5, 13.7], [1.4, 7.63, 13.7], [2.8, 3.32, 14.26], [5.59, 9.45, 14.26], [1.33, 11.3, 14.88], [4.12, 5.17, 14.88], [5.59, 0.9, 15.5], [2.8, 7.02, 15.5], [1.4, 2.71, 16.06], [4.19, 8.84, 16.06], [5.59, 4.6, 16.74], [2.8, 10.72, 16.74], [4.26, 0.32, 17.37], [1.47, 6.45, 17.37], [2.8, 2.17, 17.99], [5.59, 8.3, 17.99], [4.19, 4.05, 18.67], [1.4, 10.18, 18.67], [2.8, 5.87, 19.23], [5.59, 12.0, 19.23], [1.33, 1.6, 19.85], [4.12, 7.72, 19.85], [5.59, 3.45, 20.48], [2.8, 9.57, 20.48], [1.4, 5.27, 21.04], [4.19, 11.39, 21.04], [5.59, 7.15, 21.72], [2.8, 1.02, 21.72], [4.26, 2.87, 22.34], [1.47, 9.0, 22.34], [2.8, 4.72, 22.96], [5.59, 10.85, 22.96], [4.19, 6.61, 23.65], [1.4, 0.48, 23.65], [2.8, 8.42, 24.21], [5.59, 2.3, 24.21], [1.33, 4.15, 24.83], [4.12, 10.27, 24.83], [5.59, 6.0, 25.45], [2.8, 12.13, 25.45], [1.4, 7.82, 26.01], [4.19, 1.69, 26.01], [0.01, 9.72, 26.69], [2.81, 3.58, 26.66], [4.27, 5.42, 27.32], [1.47, 11.56, 27.32], [2.82, 7.29, 27.92], [5.53, 1.09, 28.01], [4.19, 9.19, 28.58], [1.34, 3.04, 28.57], [2.79, 11.01, 29.21], [5.6, 4.89, 29.2], [1.34, 6.74, 29.77], [4.18, 0.51, 30.05], [0.07, 8.67, 30.36], [3.1, 2.51, 29.92], [1.2, 10.66, 30.94], [4.4, 4.06, 31.09], [3.12, 6.09, 31.21], [4.33, 7.95, 32.09], [2.75, 9.68, 32.42], [4.62, 4.89, 56.75], [2.17, 4.89, 56.73], [3.4, 3.36, 56.49], [0.59, 4.89, 55.78], [0.58, 3.35, 54.72], [3.42, 3.36, 54.59], [3.39, 4.89, 53.59], [0.68, 6.42, 52.76], [1.84, 4.89, 52.66], [4.91, 4.89, 52.56], [0.45, 3.35, 50.74], [3.49, 6.44, 50.62], [4.66, 4.91, 50.58], [1.95, 3.36, 49.66], [1.93, 4.89, 48.63], [4.82, 4.9, 48.63], [4.79, 3.37, 47.6], [2.09, 4.88, 46.68], [3.25, 3.35, 46.64], [0.7, 3.38, 46.52], [1.85, 4.88, 44.68], [4.9, 4.91, 44.56], [0.47, 3.37, 44.52], [3.36, 4.89, 43.6], [3.33, 3.36, 42.57], [0.63, 3.37, 42.57], [0.61, 4.9, 41.54], [3.49, 6.41, 40.62], [4.66, 4.88, 40.58], [2.11, 4.91, 40.46], [3.23, 3.36, 38.65], [0.71, 6.45, 38.49], [1.87, 4.9, 38.46], [4.76, 3.36, 37.63], [4.76, 4.87, 36.61], [2.01, 4.87, 36.53], [1.99, 3.36, 35.45], [4.8, 4.82, 34.72], [0.43, 3.32, 34.49], [3.54, 3.35, 34.46], [4.62, 7.95, 56.75], [2.17, 7.95, 56.73], [3.4, 6.42, 56.49], [0.59, 7.95, 55.78], [0.58, 6.42, 54.72], [3.42, 6.42, 54.59], [3.39, 7.95, 53.59], [0.68, 9.48, 52.76], [1.84, 7.95, 52.66], [4.91, 7.95, 52.56], [0.45, 6.41, 50.74], [3.49, 9.5, 50.62], [4.66, 7.97, 50.58], [1.95, 6.42, 49.66], [1.93, 7.95, 48.63], [4.82, 7.96, 48.63], [4.79, 6.43, 47.6], [2.09, 7.94, 46.68], [3.25, 6.41, 46.64], [0.7, 6.44, 46.52], [1.85, 7.94, 44.68], [4.9, 7.97, 44.56], [0.47, 6.44, 44.52], [3.36, 7.95, 43.6], [3.33, 6.42, 42.57], [0.63, 6.43, 42.57], [0.61, 7.96, 41.54], [3.49, 9.47, 40.62], [4.66, 7.94, 40.58], [2.11, 7.97, 40.46], [3.25, 6.44, 38.61], [0.69, 9.48, 38.48], [1.88, 7.96, 38.45], [4.76, 6.45, 37.54], [4.72, 7.95, 36.45], [1.99, 7.98, 36.45], [2.04, 6.39, 35.49], [4.92, 7.81, 34.47], [0.51, 6.29, 34.49], [3.57, 6.3, 34.49], [4.62, 11.01, 56.75], [2.17, 11.01, 56.73], [3.4, 9.48, 56.49], [0.59, 11.01, 55.78], [0.58, 9.48, 54.72], [3.42, 9.48, 54.59], [3.39, 11.01, 53.59], [0.68, 0.29, 52.76], [1.84, 11.01, 52.66], [4.91, 11.02, 52.56], [0.45, 9.47, 50.74], [3.49, 0.31, 50.62], [4.66, 11.03, 50.58], [1.95, 9.48, 49.66], [1.93, 11.01, 48.63], [4.82, 11.02, 48.63], [4.79, 9.49, 47.6], [2.09, 11.01, 46.68], [3.25, 9.47, 46.64], [0.7, 9.5, 46.52], [1.85, 11.0, 44.68], [4.9, 11.03, 44.56], [0.47, 9.5, 44.52], [3.36, 11.02, 43.6], [3.33, 9.48, 42.57], [0.63, 9.49, 42.57], [0.61, 11.02, 41.54], [3.49, 0.28, 40.62], [4.66, 11.0, 40.58], [2.11, 11.03, 40.46], [3.24, 9.48, 38.61], [0.69, 0.31, 38.57], [1.85, 11.03, 38.47], [4.73, 9.45, 37.53], [4.67, 11.03, 36.6], [1.92, 11.08, 36.54], [1.86, 9.56, 35.5], [4.7, 11.1, 34.71], [0.3, 9.54, 34.52], [3.26, 9.85, 34.32], [4.62, 1.82, 56.75], [2.17, 1.83, 56.73], [3.4, 0.29, 56.49], [0.59, 1.82, 55.78], [0.58, 0.29, 54.72], [3.42, 0.29, 54.59], [3.39, 1.82, 53.59], [0.68, 3.36, 52.76], [1.84, 1.82, 52.66], [4.91, 1.83, 52.56], [0.45, 0.28, 50.74], [3.49, 3.38, 50.62], [4.66, 1.84, 50.58], [1.95, 0.29, 49.66], [1.93, 1.83, 48.63], [4.82, 1.83, 48.63], [4.79, 0.3, 47.6], [2.09, 1.82, 46.68], [3.25, 0.28, 46.64], [0.7, 0.31, 46.52], [1.85, 1.82, 44.68], [4.9, 1.84, 44.56], [0.47, 0.31, 44.52], [3.36, 1.83, 43.6], [3.33, 0.29, 42.57], [0.63, 0.3, 42.57], [0.61, 1.83, 41.54], [3.49, 3.35, 40.62], [4.66, 1.82, 40.58], [2.11, 1.85, 40.46], [3.22, 0.3, 38.65], [0.71, 3.36, 38.57], [1.86, 1.83, 38.47], [4.74, 0.3, 37.62], [4.73, 1.83, 36.62], [1.97, 1.84, 36.51], [1.96, 0.33, 35.44], [4.76, 1.84, 34.72], [0.39, 0.31, 34.48], [3.51, 0.39, 34.45]], "largest_force_eV_per_A": 0.041}, "notes_on_the_results": {"warnings": ["ZnSiAs₂'s bare levels, and so the dipole, are those of its partly filled plane, and may be far from a real surface's. So may the line-up, where the crystals hardly bond."]}, "run_times": ["structure search with the learned potential PET-MAD and D3 (240 atoms): 452 s on 16 vCPUs (AMD EPYC).", "r²SCAN+rVV10 potentials and edges of a bulk crystal in our DFT code, 2 runs (8 to 10 atoms): 6 to 8 s each on 16 vCPUs (AMD EPYC).", "HSE06 band edges of a bulk crystal in our DFT code, 2 runs (8 to 10 atoms): 10 to 18 s each on 16 vCPUs (AMD EPYC, Intel Xeon).", "r²SCAN+rVV10 relaxation of a slab in our DFT code, 3 runs (80 to 240 atoms): 126 to 2,458 s each on 16 vCPUs (Intel Xeon).", "r²SCAN+rVV10 single point of a slab in our DFT code, 3 runs (80 to 240 atoms): 100 to 431 s each on 16 vCPUs (Intel Xeon)."]}